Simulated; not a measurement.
{"property": "how strain changes a point defect's energies", "host": "α-Al2O3", "formula": "Al2O3", "defect": "N on a site of O paired with N on a site of O", "symbol": "N_O–N_O", "method": "Plane-wave PAW DFT in our DFT code, in a supercell of 190 sites with one k-point away from Γ, Gaussian smearing of 0.01 eV and no symmetry, at 0 K and without vibrations, dispersion or spin–orbit coupling. Each charge starts from its own lowest site, structure and spin, which a search of many sites, rebonded shapes and random moves had found in r²SCAN and HSE06, without strain and with an older build. HSE06 relaxed the atoms to 0.005 eV/Å without strain, and to 0.01 at each strain of the series. DD-r²SCAN and r²SCAN each moved the atoms again, without strain. Each method has its own lattice and elastic constants, and its cutoff's middle is 510 eV in HSE06, 570 eV in DD-r²SCAN and 570 eV in r²SCAN. DD-r²SCAN is a dielectric-dependent global hybrid on r²SCAN, whose 32.2% of exact exchange is the inverse of r²SCAN's optical permittivity. G₀W₀ gives only the slope of the host's gap, on r²SCAN's orbitals and lattice and among 4×4×4 k-points. Each relaxed cell was searched for lower electronic states, with an open shell's net spin held. A strained one starts from the unstrained structure and magnetic order, so another form may come lower under strain. Dipoles come from the stress less the perfect supercell's, averaged over the defect's own symmetry. Charged formation energies have Kumagai and Oba's correction, with r²SCAN's static permittivity and its slope in the strain. Their dipoles take the band edge's own slope, in place of the program's estimated offset.", "known_error": "Against measurements, and as a share of their mean size, HSE06 missed the volumes of 12 dopants in Si, Ge, GaAs and diamond by 20% on average, the pressure shifts of 16 levels in Si, Ge, GaAs and InP by 19%, and the traceless dipoles of 6 defects in Si and diamond by 26%, with every clear sign right. Most of those levels' shifts are largely the band's own. No other host was checked, and so no oxide or nitride.", "definitions": "Strain and stress are positive in tension. The conventional cell's a lies along x and its b in the plane of x and y, and tensors are listed as xx, yy, zz, yz, xz and xy. The elastic dipole is minus the formation energy's slope in the strain, with the atoms' chemical potentials fixed. The relaxation volume is that energy's slope in the pressure, where 1 Å³ is 6.24 meV/GPa. It's the crystal's change of volume at a fixed number of sites. An atom's listed neighbours are only its nearest, and may leave out bonds that are over about a tenth longer. A charged defect's values depend on where its electrons go, and have the Fermi level tied to the valence band's top unless they name the conduction band. Where a strain splits either edge, dipoles and slopes take its mean, while the series takes the highest valence state and the lowest conduction one. Under biaxial strain the crystal is a film on the named plane with a free face, and under uniaxial stress a bar along the named direction with free sides, both by linear elasticity. Slopes are for the printed orientation under each equivalent plane or direction. The series takes at each sign the one that lowers the energy most, as if the defect could turn. Each charge is oriented and turned by itself, so the difference of two charges' printed slopes needn't be a level's. The values hold only for the printed form and its copies under the host's symmetry. Any form on an unlike site or along an unlike bond wasn't strained, though it can lie close in energy and have slopes of the other sign.", "notes": ["By the search it can also take the charge -2, -1, +3 and +4, at which it wasn't strained.", "All the methods share a supercell and k-point that needn't have the host's symmetry. Where an unpaired electron has nearly equal orbitals to choose from, that can pick one or turn the dipole."], "host_crystal": {"space_group": "R-3c", "a_b_c_Å": {"HSE06": [4.753, 4.753, 12.98], "DD-r²SCAN": [4.719, 4.719, 12.89], "r²SCAN": [4.759, 4.759, 12.996]}, "volume_per_atom_Å3": {"HSE06": 8.46, "DD-r²SCAN": 8.29, "r²SCAN": 8.5}, "bulk_modulus_GPa": {"HSE06": 258, "DD-r²SCAN": 277, "r²SCAN": 255}, "elastic_constants_in_HSE06_GPa": {"C11": 500, "C12": 166, "C13": 121, "C14": 21, "C24": -21, "C33": 503, "C44": 150, "C56": 21, "C66": 167}, "band_gap_eV": {"HSE06": 8.17, "DD-r²SCAN": 10.51, "r²SCAN": 7.15}, "gap_under_pressure_meV_per_GPa": {"HSE06": 51.3, "DD-r²SCAN": 50.2, "r²SCAN": 49.6, "G₀W₀": 56.8}, "dipole_to_add_per_unit_charge_for_the_conduction_band_in_HSE06_eV": [17.6, 17.6, 5.3, 0.0, 0.0, 0.0]}, "states": [{"charge": 2, "net_spin_μB": 2, "structure_in_HSE06": {"point_group_within_0.04_Å": "1", "in_words": "One N has 1 N at 1.28 Å and 1 Al at 2.00 Å, and lies 0.66 Å from a site of O, which in the perfect crystal has 4 neighbours at a mean 1.91 Å. One N lies between the sites, with 1 N at 1.28 Å and 1 Al at 1.94 Å. A site of O, which in the perfect crystal has 4 neighbours at a mean 1.91 Å, is empty, with 4 Al at 2.03 to 2.13 Å from its middle. The host's other largest moves are Al by 0.31 Å. The largest moments, in μB, are 0.72 on N and 0.71 on N.", "nearest_atoms_Å": ["N -0.03 0.09 0.12", "N -0.41 -0.59 -0.89", "Al 1.37 -1.23 -0.07", "Al -1.29 0.52 -2.32", "Al -1.36 0.33 1.66", "Al 1.21 1.78 -0.68", "Al 1.22 1.86 2.18"]}, "Bader_charges_and_volumes_in_HSE06": "N -0.90 e and 10.8 Å³; N -0.89 e and 11.0 Å³; the perfect host's Al +2.59 e and 3.1 Å³; the perfect host's O -1.72 e and 12.0 Å³", "elastic_dipole_eV": {"HSE06": [11.0, 7.9, 20.0, -5.3, -4.4, -0.5], "DD-r²SCAN": [11.7, 8.6, 20.7, -5.8, -4.8, -0.5], "r²SCAN": [10.9, 8.0, 20.2, -5.3, -4.4, -0.4]}, "relaxation_volume_Å3": {"HSE06": 8.2, "DD-r²SCAN": 8.0, "r²SCAN": 8.3}, "relaxation_volume_with_the_Fermi_level_at_the_conduction_band_Å3": {"HSE06": 24.7, "DD-r²SCAN": 24.1, "r²SCAN": 24.2}, "slopes_of_the_formation_energy": {"meV_per_%_of_biaxial_strain": {"(0 0 1)": {"HSE06": -93, "DD-r²SCAN": -103, "r²SCAN": -94}}, "meV_per_%_of_strain_under_uniaxial_stress": {"[1 0 0]": {"HSE06": -62, "DD-r²SCAN": -68, "r²SCAN": -62}, "[0 1 0]": {"HSE06": -16, "DD-r²SCAN": -19, "r²SCAN": -16}, "[1 1 0]": {"HSE06": -19, "DD-r²SCAN": -22, "r²SCAN": -21}}}}, {"charge": 1, "net_spin_μB": 1, "structure_in_HSE06": {"point_group_within_0.04_Å": "1", "in_words": "One N has 1 N at 1.42 Å and 3 Al at 1.86 to 2.01 Å, and lies 0.78 Å from a site of O, which in the perfect crystal has 4 neighbours at a mean 1.91 Å. One N has 1 N at 1.42 Å and 3 Al at 1.93 to 2.05 Å, and lies 0.62 Å from a site of O, which in the perfect crystal has 4 neighbours at a mean 1.91 Å. The largest moments, in μB, are 0.47 on N and 0.24 on N.", "nearest_atoms_Å": ["N 0.21 -0.41 0.54", "N -0.21 0.41 -0.54", "Al 1.61 0.75 -0.40", "Al -1.16 -0.60 1.89", "Al -1.03 -0.71 -1.98", "Al -1.00 2.07 0.26", "Al 1.33 -2.04 0.05"]}, "Bader_charges_and_volumes_in_HSE06": "N -1.36 e and 11.7 Å³; N -1.18 e and 11.4 Å³", "elastic_dipole_eV": {"HSE06": [8.5, 6.1, 12.0, 6.0, -4.5, 1.2], "DD-r²SCAN": [9.6, 6.7, 12.1, 6.4, -4.6, 1.3], "r²SCAN": [8.7, 6.1, 12.0, 6.0, -4.5, 0.9]}, "relaxation_volume_Å3": {"HSE06": 5.6, "DD-r²SCAN": 5.5, "r²SCAN": 5.7}, "relaxation_volume_with_the_Fermi_level_at_the_conduction_band_Å3": {"HSE06": 13.8, "DD-r²SCAN": 13.6, "r²SCAN": 13.6}, "slopes_of_the_formation_energy": {"meV_per_%_of_biaxial_strain": {"(0 0 1)": {"HSE06": -88, "DD-r²SCAN": -105, "r²SCAN": -92}}, "meV_per_%_of_strain_under_uniaxial_stress": {"[1 0 0]": {"HSE06": -36, "DD-r²SCAN": -43, "r²SCAN": -38}, "[0 1 0]": {"HSE06": -8, "DD-r²SCAN": -12, "r²SCAN": -12}, "[1 1 0]": {"HSE06": -49, "DD-r²SCAN": -55, "r²SCAN": -48}}}}, {"charge": 0, "net_spin_μB": 0, "structure_in_HSE06": {"point_group_within_0.1_Å": "1", "in_words": "One N has 1 N at 1.65 Å and 3 Al at 1.81 to 1.96 Å, and lies 0.70 Å from a site of O, which in the perfect crystal has 4 neighbours at a mean 1.91 Å. One N has 1 N at 1.65 Å and 3 Al at 1.89 to 1.95 Å, and lies 0.41 Å from a site of O, which in the perfect crystal has 4 neighbours at a mean 1.91 Å.", "nearest_atoms_Å": ["N 0.29 -0.42 0.65", "N -0.29 0.42 -0.65", "Al 1.48 0.70 -0.40", "Al -1.20 -0.66 1.79", "Al -1.10 -0.72 -1.96", "Al 1.21 -2.03 0.05", "Al -1.05 2.01 0.20"]}, "Bader_charges_and_volumes_in_HSE06": "N -1.63 e and 12.4 Å³; N -1.68 e and 12.1 Å³", "elastic_dipole_eV": {"HSE06": [10.2, 7.5, 1.4, 4.3, -5.0, 2.2], "DD-r²SCAN": [10.9, 8.1, 1.5, 4.7, -5.2, 2.4], "r²SCAN": [10.3, 7.8, 1.6, 4.5, -4.8, 2.0]}, "relaxation_volume_Å3": {"HSE06": 3.9, "DD-r²SCAN": 3.8, "r²SCAN": 4.0}, "slopes_of_the_formation_energy": {"meV_per_%_of_biaxial_strain": {"(0 0 1)": {"HSE06": -171, "DD-r²SCAN": -183, "r²SCAN": -173}}, "meV_per_%_of_strain_under_uniaxial_stress": {"[1 0 0]": {"HSE06": -69, "DD-r²SCAN": -74, "r²SCAN": -69}, "[0 1 0]": {"HSE06": -22, "DD-r²SCAN": -25, "r²SCAN": -26}, "[1 1 0]": {"HSE06": -88, "DD-r²SCAN": -94, "r²SCAN": -88}}}}], "levels": [{"transition": "(+2/+1)", "above_the_valence_band_eV": {"HSE06": 2.1, "DD-r²SCAN": 3.13, "r²SCAN": 1.33}, "growth_of_its_distance_from_the_valence_band_meV_per_GPa": {"HSE06": -17, "DD-r²SCAN": -16, "r²SCAN": -17}, "growth_of_its_distance_from_the_conduction_band_meV_per_GPa": {"HSE06": 68, "DD-r²SCAN": 66, "r²SCAN": 66}}, {"transition": "(+1/0)", "above_the_valence_band_eV": {"HSE06": 2.34, "DD-r²SCAN": 3.37, "r²SCAN": 1.53}, "growth_of_its_distance_from_the_valence_band_meV_per_GPa": {"HSE06": -11, "DD-r²SCAN": -10, "r²SCAN": -10}, "growth_of_its_distance_from_the_conduction_band_meV_per_GPa": {"HSE06": 62, "DD-r²SCAN": 61, "r²SCAN": 60}}], "agreement_of_the_methods": "Each of the defect's volumes and slopes has 3 methods. Of the 21 that aren't close to zero, they agree on every sign, and their range is a median 7% of the largest size. They agree on the order of the charges' volumes. With r²SCAN in VASP at 600 eV, on the same lattice, elastic constants and k-points, the relaxation volume of the charge 0 is 4.0 Å³ against 4.0, which differs by 0% of the host's volume per atom. Its dipole's components change by up to 0.1 eV and its principal values by 0.1, of at most 12.5.", "series_in_HSE06": {"hydrostatic_pressure": {"volume_change_%": [-1.5, 0.0, 1.5], "pressure_GPa": [3.99, 0.0, -3.74], "band_gap_eV": [8.369, 8.17, 7.973], "charge_+2": {"change_in_formation_energy_meV": [198, 0, -197], "the_same_at_the_conduction_band_meV": [595, 0, -591], "mean_distance_from_N_to_its_1_nearest_N_Å": [1.277, 1.277, 1.278]}, "charge_+1": {"change_in_formation_energy_meV": [133, 0, -135], "the_same_at_the_conduction_band_meV": [332, 0, -332], "mean_distance_from_N_to_its_1_nearest_N_Å": [1.415, 1.416, 1.418]}, "charge_0": {"change_in_formation_energy_meV": [92, 0, -94], "mean_distance_from_N_to_its_1_nearest_N_Å": [1.645, 1.649, 1.653]}, "(+2/+1)_above_the_valence_band_eV": [2.04, 2.105, 2.167], "(+1/0)_above_the_valence_band_eV": [2.298, 2.339, 2.38]}, "biaxial_strain_on_(0 0 1)": {"strain_%": [-2.0, -1.0, 0.0, 1.0, 2.0], "stress_GPa": [-13.01, -6.29, 0.0, 5.88, 11.37], "volume_change_per_unit_strain": 1.52, "band_gap_eV": [8.594, 8.408, 8.17, 7.843, 7.519], "rise_of_the_valence_top_beyond_its_mean_slope_meV": [222, 88, 0, -2, -6], "charge_+2": {"change_in_formation_energy_meV": [609, 262, 0, -99, -215], "the_same_at_the_conduction_band_meV": [1457, 738, 0, -753, -1517], "mean_distance_from_N_to_its_1_nearest_N_Å": [1.277, 1.277, 1.277, 1.277, 1.277]}, "charge_+1": {"change_in_formation_energy_meV": [378, 170, 0, -96, -207], "the_same_at_the_conduction_band_meV": [802, 408, 0, -423, -858], "mean_distance_from_N_to_its_1_nearest_N_Å": [1.411, 1.414, 1.416, 1.418, 1.419]}, "charge_0": {"change_in_formation_energy_meV": [346, 172, 0, -170, -339], "mean_distance_from_N_to_its_1_nearest_N_Å": [1.644, 1.647, 1.649, 1.651, 1.653]}, "(+2/+1)_above_the_valence_band_eV": [1.874, 2.013, 2.105, 2.108, 2.113], "(+1/0)_above_the_valence_band_eV": [2.307, 2.341, 2.339, 2.265, 2.208]}, "uniaxial_stress_along_[1 0 0]_unless_another_is_named": {"strain_%": [-1.0, 0.0, 1.0], "stress_GPa": [-4.3, 0.0, 4.23], "volume_change_per_unit_strain": 0.53, "band_gap_eV": [8.242, 8.17, 8.053], "rise_of_the_valence_top_beyond_its_mean_slope_meV": [40, 0, 0], "charge_+2": {"direction": ["[0 1 0]", null, "[1 0 0]"], "change_in_formation_energy_meV": [94, 0, -64], "the_same_at_the_conduction_band_meV": [238, 0, -297], "mean_distance_from_N_to_its_1_nearest_N_Å": [1.277, 1.277, 1.277]}, "charge_+1": {"direction": ["[0 1 0]", null, "[1 1 0]"], "change_in_formation_energy_meV": [46, 0, -50], "the_same_at_the_conduction_band_meV": [118, 0, -167], "mean_distance_from_N_to_its_1_nearest_N_Å": [1.414, 1.416, 1.416]}, "charge_0": {"direction": ["[0 1 0]", null, "[1 1 0]"], "change_in_formation_energy_meV": [20, 0, -87], "mean_distance_from_N_to_its_1_nearest_N_Å": [1.645, 1.649, 1.647]}, "(+2/+1)_above_the_valence_band_eV": [2.056, 2.105, 2.118], "(+1/0)_above_the_valence_band_eV": [2.314, 2.339, 2.302]}}, "run_times": ["HSE06 relaxation and search for lower states of the perfect supercell, in our DFT code (190 atoms): 35 s on one H200.", "HSE06 relaxation and search for lower states, in our DFT code, 3 runs (190 atoms): 27 to 56 s each on one H100.", "HSE06 relaxations and searches for lower states under strain of the perfect supercell, in our DFT code (190 atoms): 43 s on one H100.", "HSE06 relaxations and searches for lower states under strain of the perfect supercell, in our DFT code, 4 runs (190 atoms): 38 to 74 s each on one H200.", "HSE06 relaxations and searches for lower states under strain, in our DFT code, 3 runs (190 atoms): 145 to 215 s each on one H100.", "DD-r²SCAN relaxation and search for lower states of the perfect supercell, in our DFT code (190 atoms): 36 s on one H200.", "DD-r²SCAN relaxation and search for lower states, in our DFT code, 3 runs (190 atoms): 34 to 74 s each on one H100.", "r²SCAN relaxation and search for lower states of the perfect supercell, in our DFT code (190 atoms): 118 s on 8 vCPUs (AMD EPYC).", "r²SCAN relaxation and search for lower states, in our DFT code, 3 runs (190 atoms): 209 to 567 s each on 8 vCPUs (AMD EPYC, Intel Xeon)."]}